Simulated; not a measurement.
{"title": "Diffusion of Ti through Nb₄N₃, as an interstitial", "series": ["Guests in Nb₄N₃, between the sites", "Ti in conducting nitrides, between the sites"], "method": "Plane-wave PAW DFT in our DFT code, in a neutral periodic cell of the ideal crystal, of fixed size, at 0 K, with no zero-point energy or spin–orbit coupling. The learned potential PET-OMat-S 1.0 proposed starting structures, and gives none of the values. r²SCAN relaxed them with quicker settings: a 2×2×2 k-mesh, a smearing of 0.2 eV, coarser grids, larger cores for a host's late metals, and plane waves that fade out around 390 eV. r²SCAN's energies are single points at those structures, on a 6×6×6 mesh (interpolated from a coarser one) with that cutoff at 510 eV and a search for lower electronic and magnetic states, and are extrapolated from a smearing of 0.1 eV to none. PBEsol, RPBE and optB86b-vdW gave single points on the coarse mesh, with spin only where r²SCAN has moments and with those structures stretched to each one's own lattice, and take r²SCAN's correction for the mesh. HSE06 did likewise at r²SCAN's lattice, for r²SCAN's lowest form and highest saddle alone, though a hybrid on so coarse a mesh is unreliable in a conductor. As a second code, VASP repeated r²SCAN's single points on the coarse mesh, at 600 eV and with its own PAW datasets, and takes the same correction. It's left out where its run seems to have lost the guest's moment, or didn't converge.", "search": "Since a low form had been set aside, a wider search let a displaced atom go about 6.1 Å from the guest, in place of 4.7. That one is kept, and with the quicker settings its highest saddle lay 0.47 eV lower in r²SCAN. In it the potential found 23 forms and tried 133 paths between them. Over all the searches, r²SCAN made 61 relaxations, screened the saddles that could matter by single points, and made 41 climbing-image elastic bands, from bent starts. No saddle's vibrations were calculated. The search lets the guest push out a host atom that stays near, but adds no other defect to the ideal crystal. This is diffusion through the perfect lattice, while in a real film grain boundaries are often much faster.", "definitions": "The migration barrier is the highest saddle of the lowest path found on which the guest can travel without end, over the defect's lowest form. The highest saddle over the guest's own element is the solution energy plus the barrier. The guest comes from hexagonal close-packed Ti. A relaxation volume is by how much the defect would swell the crystal at a fixed shape (which the bulk modulus also assumes), and directions are on the conventional cell's three axes.", "known_errors": "Interstitials' barriers in compounds haven't been checked against measurements. In tests, a final mesh 1.6 times as dense moved 9 barriers by 0.01 eV on average (0.4% of their size, and 0.03 eV at most), and 21 vacancies' formation energies by 0.03 eV on average (1.4% of their size, and 0.13 eV at most). Cells of twice the size moved 14 barriers by 0.09 eV on average (3.0% of their size, and 0.39 eV at most), and 12 vacancies' formation energies by 0.07 eV on average (2.3% of their size, and 0.29 eV at most). VASP in our DFT code's place moved 7 barriers by 0.01 eV on average (0.3% of their size, and 0.02 eV at most), and 4 vacancies' formation energies by 0.01 eV on average (0.3% of their size, and 0.02 eV at most). The search can miss a lower path or form. Of 53 routes that a test searched again, twice as hard and with other potentials, 4 ended with a saddle or a resting form over 0.1 eV lower, and 2 with one that much higher, by up to 23% of the barrier. ", "host": {"name": "Nb₄N₃", "structure": "Nb₄N₃ type, which is rock salt with ordered vacancies on a quarter of the nitrogen sites", "space_group": "I4/mmm (139)", "r²SCAN lattice constants, Å": [4.396, 4.396, 8.615], "r²SCAN bulk modulus, GPa": 299, "supercell": "112 sites, at least 12.31 Å from their images", "formation energy, eV per atom": {"r²SCAN": -1.13, "PBEsol": -1.17, "RPBE": -0.84, "optB86b-vdW": -1.16, "r²SCAN in VASP": -1.14}, "r²SCAN mean Bader charges, e": {"Nb": 1.36, "N": -1.82}, "r²SCAN chemical potentials, in eV from the pure elements'": {"Nb-rich (where N vacancies cost nothing)": {"Nb": -0.1, "N": -2.51}, "N-rich (where Nb vacancies cost nothing)": {"Nb": -1.73, "N": -0.34}}}, "values": {"migration barrier, eV": {"r²SCAN": 1.92, "PBEsol": 2.1, "RPBE": 1.81, "optB86b-vdW": 2.01, "HSE06": 1.95, "r²SCAN in VASP": 1.93}, "solution energy, eV": {"r²SCAN": 5.62, "PBEsol": 5.43, "RPBE": 5.46, "optB86b-vdW": 5.32, "r²SCAN in VASP": 5.62}, "highest saddle over the guest's own element, eV": {"r²SCAN": 7.54, "PBEsol": 7.53, "RPBE": 7.27, "optB86b-vdW": 7.33, "r²SCAN in VASP": 7.55}, "directions": "That barrier is for travel within the (0 0 1) plane or any equivalent.", "migration barrier in all three dimensions, eV": {"r²SCAN": 3.07, "PBEsol": 3.38, "RPBE": 2.91, "optB86b-vdW": 3.26, "r²SCAN in VASP": 3.07}, "agreement": "r²SCAN, PBEsol, RPBE and optB86b-vdW put the migration barrier from 1.81 to 2.10 eV, a spread of 15% of r²SCAN's value."}, "rates": {"about": "Each is log₁₀ of a rate in s⁻¹, as ν exp(−E/kT) with that functional's energy. ν is 5.3 THz, the frequency in a sine-shaped well of the limiting hop's r²SCAN height, length and mass. That leaves out the entropy and the number of equivalent hops, which can add two or more decades, and an error of 0.1 eV is 0.75 decades at 400 °C.", "one interstitial's passages over the highest saddle": {"100 °C": {"r²SCAN": -13.2, "PBEsol": -15.7, "RPBE": -11.8, "optB86b-vdW": -14.4}, "400 °C": {"r²SCAN": -1.6, "PBEsol": -3.0, "RPBE": -0.9, "optB86b-vdW": -2.3}, "800 °C": {"r²SCAN": 3.7, "PBEsol": 2.9, "RPBE": 4.2, "optB86b-vdW": 3.3}}}, "the lowest form, in r²SCAN": {"form": "The guest lies off the sites, 1.72 Å from the nearest.", "guest's nearest atoms' distances, Å": {"N": [2.18, 2.18, 2.24], "Nb": [2.29, 2.29, 2.32, 2.79]}, "guest's Bader charge, e": 0.87, "guest's Bader volume, Å³": 9.3, "guest's moment, μB": 0.0, "relaxation volume, Å³": 15.9, "atoms around the guest (x y z from it, Å)": "N -1.49 -0.59 1.48; N 0.59 1.49 1.48; N -1.53 1.53 -0.58; Nb 0.76 2.01 -0.81; Nb -2.01 -0.76 -0.81; Nb 0.90 -0.90 1.94; Nb 0.55 -0.55 -2.68; Nb -1.60 1.60 1.70; Nb 0.55 -2.72 -0.59; Nb 2.72 -0.55 -0.59; N 2.85 1.65 -0.59; N -1.65 -2.85 -0.59; N 2.92 -0.61 1.57; N 0.61 -2.92 1.57; N 0.63 1.68 -2.86; N -1.68 -0.63 -2.86"}, "the highest saddle, in r²SCAN": {"on a hop in which": "an atom of Nb moves 1.14 Å", "guest's nearest atoms' distances, Å": {"N": [2.08, 2.09, 2.1, 2.17]}, "guest's Bader charge, e": 1.41, "guest's Bader volume, Å³": 9.9, "guest's moment, μB": 0.0, "relaxation volume, Å³": 19.3, "atoms around the guest (x y z from it, Å)": "N -0.02 0.02 2.08; N -0.01 0.03 -2.09; N 0.06 -2.10 -0.02; N -0.02 2.17 0.02; Nb -2.25 -1.98 -0.11; Nb -2.20 0.05 -2.09; Nb 2.18 0.06 -2.11; Nb 2.16 0.03 2.14; Nb 2.23 -2.10 -0.01; Nb -0.03 -2.13 -2.22; Nb -2.21 -0.08 2.15; Nb 2.17 2.20 0.00; Nb 0.01 2.20 -2.19; Nb -2.22 2.19 0.04; Nb -0.04 2.20 2.21; Nb -0.02 -2.16 2.26"}, "path": {"about": "Energies here are r²SCAN's with the quicker settings, over form A, which is the lowest with the final ones. These hops can be repeated without end, and each round advances the guest by 3.11 Å along [1 1 0] on average.", "forms": {"A": {"energy, eV": 0.0, "form": "The guest lies off the sites, 1.72 Å from the nearest."}, "B": {"energy, eV": 0.9, "form": "The guest lies off the sites, 0.84 Å from the nearest. Empty or shared site: Nb (0.8 Å from the guest). An atom of Nb (2.3 Å from the guest) lies off the sites, 2.17 Å from an atom of N."}, "C": {"energy, eV": 1.16, "form": "The guest is on a site of Nb, 0.1 Å from its centre. An atom of Nb (4.8 Å from the guest) lies off the sites, 2.25 Å from an atom of N."}, "D": {"energy, eV": 1.28, "form": "The guest is on a site of Nb, 0.02 Å from its centre. An atom of Nb (4.2 Å from the guest) lies off the sites, 2.26 Å from an atom of N."}, "E": {"energy, eV": 1.27, "form": "The guest is on a site of Nb, 0.03 Å from its centre. An atom of Nb (5.3 Å from the guest) lies off the sites, 2.26 Å from an atom of N."}}, "hops": [{"from": "A", "to": "B", "in which": "an atom of Nb moves 1.1 Å and the guest moves 1.03 Å", "top, eV": 1.09}, {"from": "B", "to": "C", "in which": "an atom of Nb moves 1.36 Å and an atom of Nb moves 1.33 Å", "top, eV": 1.57}, {"from": "C", "to": "D", "in which": "an atom of Nb moves 1.13 Å", "top, eV": 1.89}, {"from": "D", "to": "E", "in which": "an atom of Nb moves 1.14 Å", "top, eV": 1.97}, {"from": "E", "to": "D", "in which": "an atom of Nb moves 1.46 Å and an atom of Nb moves 1.45 Å", "top, eV": 1.88}, {"from": "D", "to": "C", "in which": "an atom of Nb moves 1.13 Å", "top, eV": 1.89}, {"from": "C", "to": "B", "in which": "an atom of Nb moves 1.36 Å and an atom of Nb moves 1.33 Å", "top, eV": 1.57}, {"from": "B", "to": "A", "in which": "an atom of Nb moves 1.1 Å and the guest moves 1.03 Å", "top, eV": 1.09}, {"from": "A", "to": "A", "in which": "the guest moves 1.2 Å", "top, eV": 0.75}]}, "run_times": ["r²SCAN relaxation of the perfect supercell, in our DFT code (112 atoms): 61 s on 16 vCPUs (AMD EPYC).", "r²SCAN single points at the full cutoff, on the fine mesh with a search for lower electronic states, and on the coarse mesh, in our DFT code (112 atoms): 877 s on 16 vCPUs (AMD EPYC).", "single points in PBEsol, RPBE, optB86b-vdW, in our DFT code (112 atoms): 143 s on 8 vCPUs (AMD EPYC).", "relaxations of a reference crystal or molecule in each functional, in our DFT code, 8 runs (1 to 7 atoms): 7 to 106 s each on 8 vCPUs (AMD EPYC).", "a search for forms and paths with the learned potential PET-OMat-S 1.0, which only proposes structures, 2 runs (113 atoms): 688 to 1,233 s each on 8 vCPUs (AMD EPYC, Intel Xeon).", "a stretch of the search for the lowest path, which is many r²SCAN relaxations and elastic bands, in our DFT code, 5 runs (113 atoms): 2,887 to 5,875 s each on 16 vCPUs (AMD EPYC, Intel Xeon).", "a stretch of the search for the lowest path, which is many r²SCAN relaxations and elastic bands, in our DFT code, 2 runs (113 atoms): 104 to 439 s each on one H100.", "r²SCAN single points at the full cutoff, on the fine mesh with a search for lower electronic states, and on the coarse mesh, in our DFT code, 7 runs (113 atoms): 41 to 58 s each on one H100.", "single points in PBEsol, RPBE, optB86b-vdW, in our DFT code (113 atoms): 48 s on one H100.", "single points in HSE06, in our DFT code (113 atoms): 46 s on one H100."]}